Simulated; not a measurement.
{"material": "Pm-3m KZnF₃(100) on I4₁/amd ZrSiO₄(110)", "family": "junctions of semiconductors and insulators", "design": {"substrate": "ZrSiO4", "film": "KZnF3", "fit": 1}, "method": "One abrupt interface between two stoichiometric slabs in vacuum, at 0 K, with the film strained to the substrate. Indices are on the axes of each space group's standard setting. Each crystal was relaxed beforehand in r²SCAN+rVV10 in VASP. The learned potential PET-MAD ranked its faces and endings, and with D3 chose the arrangement, and but for magnetic metals and some other magnets set the film's thinning and inner displacements and each slab's far face, which DFT holds as they are. r²SCAN+rVV10 in our DFT code (PAW, 480 eV, dipole correction) relaxed up to 6 Å on each side of the interface, and the same atoms of each slab alone, for up to three pairs of endings. The values are those of the pair with the highest work of separation less the cost of its two cuts, which is the potential's less what the bare slabs gain in DFT. Band edges are those of the unstrained bulk crystals in HSE06, plus any spin–orbit shift from r²SCAN in VASP, lined up by the atoms' potentials in each slab's middle, and followed to the interface along any field there.", "check_against_measurements": {"summary": "The valence offsets were compared with published measurements on 103 pairs, whatever face was measured, and the conduction offsets on 40, many of them derived from measured gaps. They were 0.91 and 0.93 eV off (root mean square). Half of the valence offsets were within 0.38 eV, but 19 missed by over 1 eV, and the worst by 3.9 eV. Sorted afterwards, those with a face that is said to be made neutral by a partly filled plane, or with a warning of a field, did no better than predicting no change, and those with a gap of over 6 eV were about 1.2 eV off. The work and the dipole are unchecked. About a fifth of the library was added after this comparison: most of its magnets, ordered alloys and semimetals, every crystal of over 24 atoms, and those with Pr, Nd or a noble gas.", "properties": {"valence offset": {"bar": "missed, with a mean error in a change of 0.92 eV, against a bar of 0.35 and 1.76 for predicting no change", "least_change_taken_as_resolved": "0.95 eV"}, "conduction offset": {"bar": "missed, with a mean error in a change of 0.70 eV, against a bar of 0.35 and 1.42 for predicting no change", "least_change_taken_as_resolved": "0.95 eV"}}}, "warnings": ["Nothing tests how far the two crystals would react in time, or whether this interface could be grown. Other faces, endings or oxygen contents can give very different values."], "caution": "Some of these results are doubtful; see the notes after them.", "substrate": {"formula": "ZrSiO4", "space_group": "I4_1/amd", "lattice_lengths_A": [6.605, 6.605, 5.99], "face": "(110)", "cells_in_the_ending": 1, "outer_planes_before_relaxing": "O₂, ZrSi at 0.9 Å, O₂ at 1.7 Å, O₂ at 2.3 Å", "on_the_relaxed_bare_face": "each element's outermost atom lies at a depth of 0.0 Å for O, 0.8 Å for Si and 1.0 Å for Zr", "hse06_gap_eV": 6.49, "r2scan_rvv10_gap_without_spin_orbit_coupling_eV": 5.27, "spin_orbit_coupling_included": true, "bare_ionisation_energy_eV": 9.27, "bare_electron_affinity_eV": 2.78}, "film": {"formula": "KZnF3", "space_group": "Pm-3m", "lattice_lengths_A": [4.034, 4.034, 4.034], "face": "(100)", "cells_in_the_ending": 1, "outer_planes_before_relaxing": "ZnF₂, KF at 2.0 Å", "on_the_relaxed_bare_face": "each element's outermost atom lies at a depth of 0.0 Å for F, 0.1 Å for Zn and 2.0 Å for K", "note": "The lattice lengths are the unstrained crystal's, and the bare levels the strained film's.", "hse06_gap_eV": 6.38, "r2scan_rvv10_gap_without_spin_orbit_coupling_eV": 4.61, "spin_orbit_coupling_included": true, "bare_ionisation_energy_eV": 8.44, "bare_electron_affinity_eV": 2.07}, "fit": "5 cells of KZnF₃(100) on 3 of ZrSiO₄(110), with [011] along [001], in 83.9 Å² and 269 atoms; the film is strained by +5.0% and −1.8% in the plane and −0.9% along its normal", "values": {"valence_offset_eV": -0.41, "conduction_offset_eV": -0.52, "work_of_separation_J_per_m2": 1.2, "shortest_distance_across_A": 1.93, "interface_dipole_eV": -1.23, "alignment": "staggered (type II), with the lower conduction edge in KZnF₃ and the higher valence edge in ZrSiO₄"}, "standard_errors": {}, "definitions": {"valence_offset_eV": "The film's valence edge less the substrate's.", "conduction_offset_eV": "The film's conduction edge less the substrate's.", "work_of_separation_J_per_m2": "The energy to part the interface into two relaxed slabs, with the film still strained.", "shortest_distance_across_A": "The shortest distance between an atom of the substrate and one of the film.", "interface_dipole_eV": "How far joining raises the film's levels against the substrate's, from where a common vacuum level puts them."}, "search": ["the learned potential PET-MAD, with D3's dispersion, relaxed 32 placings of 2 pairs of endings, and has a work of separation of 1.21 J/m² for this one", "ZrSiO₄ ends, before relaxing and in one cell of its face, in O₂, ZrSi at 0.9 Å, O₂ at 1.7 Å, O₂ at 2.3 Å", "KZnF₃ ends, before relaxing and in one cell of its face, in ZnF₂, KF at 2.0 Å"], "other_endings": ["in the same DFT with KZnF₃ ending in KF, ZnF₂ at 2.0 Å, which ranks 0.79 J/m² behind: valence offset +0.18 eV, conduction offset +0.07 eV, dipole −2.07 eV and work of separation 0.41 J/m², with a bare ionisation energy of 7.02 eV for KZnF₃ and F–Zr nearest across (its joined cell's furthest atom, of F, moved 2.39 Å; less sure, for a rearranged joined cell and the start of a reaction or of mixing)"], "bonding": "shortest distance across 1.93 Å (Zn–O, the film's atom first); contacts within 1.17 times their covalent radii and 0.7 Å of both atoms' shortest: Zn–O 4.8 per nm² at 1.93–1.96 Å, F–Zr 4.8 per nm² at 2.07–2.25 Å", "structure": {"cell_A": [[3.233, 5.042, 0.0], [-13.412, 5.042, 0.0], [0.0, 0.0, 51.2]], "symbols": "O O Zr Si O O O O Zr Si O O O O Zr Si O O O O Zr Si O O O O Zr Si O O O O Zr Si O O O O Zr Si O O O O Zr Si O O O O Zr Si O O O O Zr Si O O O O Zr Si O O O O Zr Si O O O O Zr Si O O O O Zr Si O O O O Zr Si O O O O Zr Si O O O O Zr Si O O O O Zr Si O O O O Zr Si O O O O Zr Si O O O O Zr Si O O O O Zr Si O O O O Zr Si O O O O Zr Si O O K F Zn F F K F Zn F F K F Zn F F K F Zn F F K F Zn F F K F Zn F F K F Zn F F K F Zn F F K F Zn F F K F Zn F F K F Zn F F K F Zn F F K F Zn F F K F Zn F F K F Zn F F K F Zn F F K F Zn F F K F Zn F F K F Zn F F K F Zn F F K F Zn F F K F Zn F F K F Zn F F K F Zn F F K F Zn F F", "substrate_atoms": 144, "positions_from_the_learned_potential_A": [[-3.67, 6.14, 6.61], [-8.81, 8.98, 6.59], [-10.64, 5.04, 7.64], [-9.02, 7.56, 7.4], [-4.83, 7.28, 8.34], [-7.68, 7.86, 8.35], [-6.54, 5.46, 9.04], [-9.19, 4.63, 9.05], [-6.25, 7.56, 9.87], [-0.0, 0.0, 9.9], [-8.0, 6.4, 10.76], [-7.72, 3.68, 10.75], [-7.27, 8.72, 11.35], [-5.23, 6.41, 11.35], [-9.02, 7.56, 12.22], [-10.64, 5.04, 12.22], [-11.94, 4.6, 13.08], [-3.79, 5.48, 13.08], [-4.94, 8.0, 13.69], [-7.55, 7.12, 13.69], [-13.41, 5.04, 14.55], [-6.25, 7.56, 14.55], [-9.63, 3.89, 15.41], [-6.1, 6.2, 15.41], [-3.33, 6.2, 16.03], [-9.17, 8.93, 16.03], [-5.09, 5.04, 16.89], [-9.02, 7.56, 16.89], [-4.78, 7.12, 17.75], [-7.72, 8.0, 17.75], [-6.56, 5.48, 18.36], [-9.17, 4.6, 18.36], [-6.25, 7.56, 19.22], [-13.41, 5.04, 19.22], [-8.01, 6.4, 20.12], [-7.72, 3.66, 20.04], [-7.27, 8.74, 20.75], [-5.21, 6.38, 20.64], [-9.02, 7.59, 21.63], [-10.66, 5.06, 21.63], [-11.97, 4.65, 22.5], [-3.81, 5.48, 22.42], [-4.97, 7.96, 22.89], [-7.58, 7.26, 23.15], [-7.83, 5.04, 23.86], [-6.12, 7.42, 23.93], [-8.99, 3.57, 25.01], [-6.11, 5.96, 24.6], [-9.22, 6.14, 6.61], [-0.95, 3.94, 6.59], [0.46, 5.04, 7.64], [-1.16, 2.52, 7.4], [-10.37, 7.28, 8.34], [0.18, 2.82, 8.35], [-12.09, 5.46, 9.04], [1.9, 4.63, 9.05], [1.62, 2.52, 9.87], [-2.32, 5.04, 9.9], [-0.14, 1.36, 10.76], [-10.04, 8.72, 10.75], [0.6, 3.68, 11.35], [-10.78, 6.41, 11.35], [-1.16, 2.52, 12.22], [0.46, 5.04, 12.22], [-0.85, 4.6, 13.08], [-9.33, 5.48, 13.08], [-10.49, 8.0, 13.69], [0.31, 2.08, 13.69], [-2.32, 5.04, 14.55], [1.62, 2.52, 14.55], [1.47, 3.89, 15.41], [-11.65, 6.2, 15.41], [-8.88, 6.2, 16.03], [-1.3, 3.89, 16.03], [-10.64, 5.04, 16.89], [-1.16, 2.52, 16.89], [-10.33, 7.12, 17.75], [0.15, 2.96, 17.75], [-12.11, 5.48, 18.36], [1.93, 4.6, 18.36], [1.62, 2.52, 19.22], [-2.32, 5.04, 19.22], [-0.14, 1.37, 20.07], [-10.03, 8.73, 20.1], [0.61, 3.67, 20.69], [-10.78, 6.42, 20.75], [-1.16, 2.5, 21.52], [0.47, 5.03, 21.55], [-0.87, 4.59, 22.37], [-9.35, 5.5, 22.51], [-10.51, 8.0, 23.11], [0.24, 2.13, 23.03], [3.16, 5.06, 23.97], [1.52, 2.61, 23.93], [1.38, 4.03, 24.69], [-11.9, 6.33, 24.88], [-1.35, 1.09, 6.61], [-6.5, 3.94, 6.59], [-5.09, 5.04, 7.64], [-3.47, 7.56, 7.4], [-2.51, 2.24, 8.34], [-5.36, 2.82, 8.35], [-0.99, 5.46, 9.04], [-3.65, 4.63, 9.05], [-3.93, 2.52, 9.87], [-7.87, 5.04, 9.9], [-2.45, 6.4, 10.76], [-2.18, 3.68, 10.75], [-4.95, 3.68, 11.35], [-2.91, 1.36, 11.35], [-3.47, 7.56, 12.22], [-5.09, 5.04, 12.22], [-6.39, 4.6, 13.08], [1.76, 5.48, 13.08], [-2.63, 2.96, 13.69], [-5.24, 2.08, 13.69], [-7.86, 5.04, 14.55], [-3.93, 2.52, 14.55], [-4.08, 3.89, 15.41], [-0.55, 6.2, 15.41], [-1.01, 1.15, 16.03], [-6.85, 3.89, 16.03], [0.46, 5.04, 16.89], [-6.71, 2.52, 16.89], [-2.46, 2.08, 17.75], [-5.4, 2.96, 17.75], [-1.01, 5.48, 18.36], [-3.62, 4.6, 18.36], [-3.93, 2.52, 19.22], [-7.86, 5.04, 19.22], [-2.45, 6.4, 20.09], [-2.17, 3.67, 20.07], [-4.92, 3.66, 20.7], [-2.92, 1.36, 20.69], [-3.49, 7.56, 21.51], [-5.09, 5.04, 21.53], [-6.44, 4.61, 22.32], [1.76, 5.49, 22.41], [-2.63, 2.98, 22.99], [-5.34, 2.12, 23.08], [-2.29, 5.02, 23.8], [-3.95, 2.53, 23.85], [-4.05, 3.91, 24.69], [-0.55, 6.13, 24.53], [-10.46, 4.77, 44.42], [-8.85, 7.3, 44.61], [-8.85, 7.3, 42.64], [-8.48, 5.28, 42.59], [-10.83, 6.79, 42.59], [-10.46, 4.77, 40.59], [-8.84, 7.3, 40.63], [-8.84, 7.3, 38.63], [-8.47, 5.28, 38.63], [-10.83, 6.79, 38.63], [-10.46, 4.78, 36.64], [-8.84, 7.3, 36.64], [-8.84, 7.3, 34.64], [-8.47, 5.28, 34.64], [-10.83, 6.79, 34.64], [-10.46, 4.78, 32.64], [-8.84, 7.3, 32.64], [-8.84, 7.3, 30.67], [-8.48, 5.28, 30.63], [-10.86, 6.78, 30.61], [-10.47, 4.74, 28.77], [-8.82, 7.51, 28.74], [-8.89, 7.47, 26.71], [-8.71, 6.04, 25.44], [-10.69, 6.9, 27.25], [-1.77, 2.76, 44.42], [-0.15, 5.28, 44.61], [-0.15, 5.28, 42.64], [0.22, 3.26, 42.59], [-2.14, 4.77, 42.59], [-1.77, 2.75, 40.59], [-0.15, 5.28, 40.63], [-0.15, 5.28, 38.63], [0.22, 3.26, 38.63], [-2.14, 4.78, 38.63], [-1.77, 2.76, 36.64], [-0.15, 5.28, 36.64], [-0.15, 5.28, 34.64], [0.22, 3.26, 34.64], [-2.14, 4.78, 34.64], [-1.77, 2.76, 32.64], [-0.15, 5.28, 32.64], [-0.16, 5.3, 30.65], [0.22, 3.23, 30.64], [-2.16, 4.75, 30.62], [-1.78, 2.78, 28.64], [-0.06, 5.37, 28.75], [0.23, 5.27, 26.09], [0.31, 3.54, 27.05], [-1.88, 4.52, 25.77], [2.21, 3.76, 44.42], [0.59, 1.25, 44.61], [0.59, 1.25, 42.64], [-9.22, 9.31, 42.59], [-1.4, 0.74, 42.59], [2.21, 3.76, 40.59], [0.59, 1.24, 40.63], [0.59, 1.25, 38.63], [-9.22, 9.31, 38.63], [-1.4, 0.74, 38.63], [2.21, 3.77, 36.64], [0.59, 1.25, 36.64], [0.59, 1.25, 34.64], [-9.22, 9.31, 34.64], [-1.4, 0.74, 34.64], [2.21, 3.77, 32.64], [0.59, 1.25, 32.64], [0.58, 1.25, 30.63], [-9.2, 9.35, 30.71], [-1.37, 0.77, 30.72], [2.18, 3.87, 28.86], [0.43, 1.04, 28.49], [0.85, 1.7, 26.66], [-9.38, 8.99, 25.58], [-0.95, 1.07, 25.75], [-6.49, 5.78, 44.42], [-8.1, 3.26, 44.61], [-8.11, 3.26, 42.64], [-4.5, 6.29, 42.59], [-6.86, 7.8, 42.59], [-6.49, 5.78, 40.59], [-8.1, 3.26, 40.63], [-8.1, 3.26, 38.63], [-4.5, 6.29, 38.63], [-6.86, 7.8, 38.63], [-6.49, 5.78, 36.64], [-8.1, 3.26, 36.64], [-8.1, 3.26, 34.64], [-4.5, 6.29, 34.64], [-6.86, 7.8, 34.64], [-6.49, 5.78, 32.64], [-8.1, 3.26, 32.64], [-8.1, 3.23, 30.63], [-4.51, 6.26, 30.57], [-6.83, 7.79, 30.69], [-6.49, 5.64, 28.69], [-8.13, 3.36, 28.61], [-5.02, 7.87, 26.67], [-4.34, 6.05, 26.85], [-6.98, 7.63, 27.09], [-2.51, 6.79, 44.42], [-4.13, 4.27, 44.61], [-4.13, 4.27, 42.64], [-3.76, 2.26, 42.59], [-6.12, 3.76, 42.59], [-2.51, 6.79, 40.59], [-4.13, 4.27, 40.63], [-4.13, 4.27, 38.63], [-3.76, 2.25, 38.63], [-6.11, 3.77, 38.63], [-2.51, 6.79, 36.64], [-4.13, 4.27, 36.64], [-4.13, 4.27, 34.64], [-3.76, 2.25, 34.64], [-6.11, 3.77, 34.64], [-2.51, 6.79, 32.64], [-4.13, 4.27, 32.64], [-4.13, 4.25, 30.62], [-3.78, 2.27, 30.73], [-6.13, 3.75, 30.64], [-2.39, 6.67, 28.58], [-4.18, 4.12, 28.58], [-4.4, 4.01, 26.58], [-3.59, 2.11, 26.88], [-6.38, 3.64, 26.59]], "relaxed_positions_A": [[-3.67, 6.14, 6.61], [-8.81, 8.98, 6.59], [-10.64, 5.04, 7.64], [-9.02, 7.56, 7.4], [-4.83, 7.28, 8.34], [-7.68, 7.86, 8.35], [-6.54, 5.46, 9.04], [-9.19, 4.63, 9.05], [-6.25, 7.56, 9.87], [-0.0, 0.0, 9.9], [-8.0, 6.4, 10.76], [-7.72, 3.68, 10.75], [-7.27, 8.72, 11.35], [-5.23, 6.41, 11.35], [-9.02, 7.56, 12.22], [-10.64, 5.04, 12.22], [-11.94, 4.6, 13.08], [-3.79, 5.48, 13.08], [-4.94, 8.0, 13.69], [-7.55, 7.12, 13.69], [-13.41, 5.04, 14.55], [-6.25, 7.56, 14.55], [-9.63, 3.89, 15.41], [-6.1, 6.2, 15.41], [-3.33, 6.2, 16.03], [-9.17, 8.93, 16.03], [-5.09, 5.04, 16.89], [-9.02, 7.56, 16.89], [-4.78, 7.12, 17.75], [-7.72, 8.0, 17.75], [-6.56, 5.48, 18.36], [-9.17, 4.6, 18.36], [-6.25, 7.56, 19.22], [-13.41, 5.04, 19.22], [-8.01, 6.4, 20.11], [-7.72, 3.66, 20.05], [-7.27, 8.74, 20.75], [-5.21, 6.38, 20.64], [-9.02, 7.59, 21.63], [-10.66, 5.06, 21.62], [-11.97, 4.64, 22.5], [-3.8, 5.49, 22.41], [-4.97, 7.96, 22.9], [-7.57, 7.26, 23.15], [-7.82, 5.04, 23.86], [-6.13, 7.43, 23.93], [-8.99, 3.58, 25.01], [-6.11, 5.96, 24.6], [-9.22, 6.14, 6.61], [-0.95, 3.94, 6.59], [0.46, 5.04, 7.64], [-1.16, 2.52, 7.4], [-10.37, 7.28, 8.34], [0.18, 2.82, 8.35], [-12.09, 5.46, 9.04], [1.9, 4.63, 9.05], [1.62, 2.52, 9.87], [-2.32, 5.04, 9.9], [-0.14, 1.36, 10.76], [-10.04, 8.72, 10.75], [0.6, 3.68, 11.35], [-10.78, 6.41, 11.35], [-1.16, 2.52, 12.22], [0.46, 5.04, 12.22], [-0.85, 4.6, 13.08], [-9.33, 5.48, 13.08], [-10.49, 8.0, 13.69], [0.31, 2.08, 13.69], [-2.32, 5.04, 14.55], [1.62, 2.52, 14.55], [1.47, 3.89, 15.41], [-11.65, 6.2, 15.41], [-8.88, 6.2, 16.03], [-1.3, 3.89, 16.03], [-10.64, 5.04, 16.89], [-1.16, 2.52, 16.89], [-10.33, 7.12, 17.75], [0.15, 2.96, 17.75], [-12.11, 5.48, 18.36], [1.93, 4.6, 18.36], [1.62, 2.52, 19.22], [-2.32, 5.04, 19.22], [-0.15, 1.37, 20.07], [-10.03, 8.73, 20.1], [0.62, 3.67, 20.69], [-10.79, 6.42, 20.75], [-1.16, 2.5, 21.53], [0.47, 5.04, 21.55], [-0.87, 4.59, 22.37], [-9.35, 5.5, 22.51], [-10.51, 8.0, 23.12], [0.24, 2.13, 23.04], [3.16, 5.06, 23.97], [1.52, 2.61, 23.93], [1.39, 4.03, 24.69], [-11.9, 6.32, 24.88], [-1.35, 1.09, 6.61], [-6.5, 3.94, 6.59], [-5.09, 5.04, 7.64], [-3.47, 7.56, 7.4], [-2.51, 2.24, 8.34], [-5.36, 2.82, 8.35], [-0.99, 5.46, 9.04], [-3.65, 4.63, 9.05], [-3.93, 2.52, 9.87], [-7.87, 5.04, 9.9], [-2.45, 6.4, 10.76], [-2.18, 3.68, 10.75], [-4.95, 3.68, 11.35], [-2.91, 1.36, 11.35], [-3.47, 7.56, 12.22], [-5.09, 5.04, 12.22], [-6.39, 4.6, 13.08], [1.76, 5.48, 13.08], [-2.63, 2.96, 13.69], [-5.24, 2.08, 13.69], [-7.86, 5.04, 14.55], [-3.93, 2.52, 14.55], [-4.08, 3.89, 15.41], [-0.55, 6.2, 15.41], [-1.01, 1.15, 16.03], [-6.85, 3.89, 16.03], [0.46, 5.04, 16.89], [-6.71, 2.52, 16.89], [-2.46, 2.08, 17.75], [-5.4, 2.96, 17.75], [-1.01, 5.48, 18.36], [-3.62, 4.6, 18.36], [-3.93, 2.52, 19.22], [-7.86, 5.04, 19.22], [-2.45, 6.4, 20.09], [-2.17, 3.67, 20.07], [-4.91, 3.65, 20.71], [-2.92, 1.36, 20.69], [-3.49, 7.56, 21.52], [-5.09, 5.04, 21.53], [-6.44, 4.61, 22.32], [1.76, 5.49, 22.41], [-2.63, 2.98, 22.99], [-5.34, 2.12, 23.09], [-2.29, 5.02, 23.81], [-3.95, 2.53, 23.86], [-4.05, 3.92, 24.68], [-0.55, 6.12, 24.54], [-10.47, 4.77, 44.4], [-8.85, 7.3, 44.59], [-8.85, 7.3, 42.62], [-8.48, 5.28, 42.57], [-10.84, 6.79, 42.57], [-10.47, 4.77, 40.57], [-8.85, 7.3, 40.61], [-8.85, 7.3, 38.62], [-8.48, 5.28, 38.62], [-10.84, 6.79, 38.62], [-10.47, 4.78, 36.62], [-8.85, 7.3, 36.62], [-8.85, 7.3, 34.62], [-8.48, 5.28, 34.62], [-10.84, 6.79, 34.62], [-10.47, 4.78, 32.62], [-8.85, 7.3, 32.62], [-8.84, 7.31, 30.66], [-8.49, 5.29, 30.62], [-10.86, 6.79, 30.6], [-10.47, 4.74, 28.78], [-8.82, 7.54, 28.73], [-8.89, 7.47, 26.71], [-8.71, 6.05, 25.43], [-10.69, 6.89, 27.25], [-1.77, 2.76, 44.4], [-0.16, 5.28, 44.59], [-0.16, 5.28, 42.62], [0.21, 3.27, 42.57], [-2.14, 4.77, 42.57], [-1.77, 2.75, 40.57], [-0.16, 5.28, 40.61], [-0.16, 5.28, 38.62], [0.22, 3.26, 38.62], [-2.14, 4.78, 38.62], [-1.77, 2.76, 36.62], [-0.16, 5.28, 36.62], [-0.16, 5.28, 34.62], [0.22, 3.26, 34.62], [-2.14, 4.78, 34.62], [-1.77, 2.76, 32.62], [-0.16, 5.28, 32.62], [-0.16, 5.3, 30.63], [0.22, 3.23, 30.61], [-2.16, 4.76, 30.61], [-1.78, 2.78, 28.63], [-0.05, 5.38, 28.72], [0.23, 5.27, 26.1], [0.31, 3.52, 27.05], [-1.87, 4.5, 25.78], [2.2, 3.77, 44.4], [0.58, 1.25, 44.59], [0.58, 1.25, 42.62], [-9.22, 9.32, 42.57], [-1.4, 0.74, 42.57], [2.2, 3.76, 40.57], [0.59, 1.25, 40.61], [0.59, 1.25, 38.62], [-9.22, 9.32, 38.62], [-1.4, 0.74, 38.62], [2.2, 3.77, 36.62], [0.59, 1.25, 36.62], [0.59, 1.25, 34.62], [-9.22, 9.32, 34.62], [-1.4, 0.74, 34.62], [2.2, 3.77, 32.62], [0.59, 1.25, 32.62], [0.58, 1.25, 30.61], [-9.2, 9.35, 30.7], [-1.37, 0.77, 30.71], [2.18, 3.87, 28.86], [0.43, 1.04, 28.49], [0.85, 1.69, 26.66], [-9.39, 8.99, 25.6], [-0.95, 1.07, 25.75], [-6.49, 5.78, 44.4], [-8.11, 3.26, 44.59], [-8.11, 3.26, 42.62], [-4.5, 6.29, 42.57], [-6.86, 7.8, 42.57], [-6.49, 5.78, 40.57], [-8.11, 3.26, 40.61], [-8.11, 3.26, 38.62], [-4.5, 6.29, 38.62], [-6.86, 7.8, 38.62], [-6.49, 5.79, 36.62], [-8.11, 3.26, 36.62], [-8.11, 3.26, 34.62], [-4.5, 6.29, 34.62], [-6.86, 7.8, 34.62], [-6.49, 5.79, 32.62], [-8.11, 3.26, 32.62], [-8.1, 3.23, 30.62], [-4.51, 6.26, 30.56], [-6.83, 7.79, 30.68], [-6.49, 5.64, 28.7], [-8.12, 3.37, 28.6], [-5.02, 7.87, 26.66], [-4.33, 6.05, 26.83], [-6.98, 7.61, 27.08], [-2.52, 6.79, 44.4], [-4.13, 4.27, 44.59], [-4.13, 4.27, 42.62], [-3.76, 2.26, 42.57], [-6.12, 3.76, 42.57], [-2.52, 6.79, 40.57], [-4.13, 4.27, 40.61], [-4.13, 4.27, 38.62], [-3.76, 2.26, 38.62], [-6.12, 3.77, 38.62], [-2.51, 6.79, 36.62], [-4.13, 4.27, 36.62], [-4.13, 4.27, 34.62], [-3.76, 2.26, 34.62], [-6.12, 3.77, 34.62], [-2.51, 6.79, 32.62], [-4.13, 4.27, 32.62], [-4.13, 4.25, 30.61], [-3.77, 2.27, 30.71], [-6.14, 3.75, 30.64], [-2.39, 6.69, 28.59], [-4.19, 4.13, 28.59], [-4.4, 4.02, 26.58], [-3.6, 2.14, 26.88], [-6.38, 3.64, 26.57]], "largest_force_eV_per_A": 0.04}, "notes_on_the_results": {"warnings": ["The joined cell has rearranged, moving an atom of F in KZnF₃ by 1.4 Å, and another search could end elsewhere.", "The crystals have begun to react or mix, and the values include that. These atoms have lost at least half of their shortest bonds to their own crystal, and are bonded to the other: 3 F of KZnF₃ (from Zn to Zr)."]}, "run_times": ["structure search with the learned potential PET-MAD and D3 (269 atoms): 1,048 s on 16 vCPUs (AMD EPYC).", "r²SCAN+rVV10 potentials and edges of a bulk crystal in our DFT code, 2 runs (5 to 12 atoms): 5 to 6 s each on 16 vCPUs (AMD EPYC).", "HSE06 band edges of a bulk crystal in our DFT code, 2 runs (5 to 12 atoms): 7 to 9 s each on 16 vCPUs (AMD EPYC).", "r²SCAN+rVV10 relaxation of a slab in our DFT code, 5 runs (125 to 269 atoms): 38 to 1,148 s each on 16 vCPUs (AMD EPYC, Intel Xeon).", "r²SCAN+rVV10 single point of a slab in our DFT code, 5 runs (125 to 269 atoms): 39 to 284 s each on 16 vCPUs (AMD EPYC, Intel Xeon)."]}